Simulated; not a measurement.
{"material": "Fd-3m ZnAl₂S₄(111) on P-3m1 HfS₂(0001)", "family": "junctions of semiconductors and insulators", "design": {"substrate": "HfS2", "film": "ZnAl2S4", "fit": 1}, "method": "One abrupt interface between two stoichiometric slabs in vacuum, at 0 K, with the film strained to the substrate. Indices are on the axes of each space group's standard setting. Each crystal was relaxed beforehand in r²SCAN+rVV10 in VASP. The learned potential PET-MAD ranked its faces and endings, and with D3 chose the arrangement, and but for magnetic metals and some other magnets set the film's thinning and inner displacements and each slab's far face, which DFT holds as they are. r²SCAN+rVV10 in our DFT code (PAW, 480 eV, dipole correction) relaxed up to 6 Å on each side of the interface, and the same atoms of each slab alone, for up to three pairs of endings. The values are those of the pair with the highest work of separation less the cost of its two cuts, which is the potential's less what the bare slabs gain in DFT. Band edges are those of the unstrained bulk crystals in HSE06, plus any spin–orbit shift from r²SCAN in VASP, lined up by the atoms' potentials in each slab's middle, and followed to the interface along any field there.", "check_against_measurements": {"summary": "The valence offsets were compared with published measurements on 103 pairs, whatever face was measured, and the conduction offsets on 40, many of them derived from measured gaps. They were 0.91 and 0.93 eV off (root mean square). Half of the valence offsets were within 0.38 eV, but 19 missed by over 1 eV, and the worst by 3.9 eV. Sorted afterwards, those with a face that is said to be made neutral by a partly filled plane, or with a warning of a field, did no better than predicting no change, and those with a gap of over 6 eV were about 1.2 eV off. The work and the dipole are unchecked. About a fifth of the library was added after this comparison: most of its magnets, ordered alloys and semimetals, every crystal of over 24 atoms, and those with Pr, Nd or a noble gas.", "properties": {"valence offset": {"bar": "missed, with a mean error in a change of 0.92 eV, against a bar of 0.35 and 1.76 for predicting no change", "least_change_taken_as_resolved": "0.95 eV"}, "conduction offset": {"bar": "missed, with a mean error in a change of 0.70 eV, against a bar of 0.35 and 1.42 for predicting no change", "least_change_taken_as_resolved": "0.95 eV"}}}, "known_limit": "Our DFT code often warns that a k-mesh, which is shifted off Γ, lacks the crystal's symmetry. For 107 bulk crystals with that warning, the HSE06 gaps were within 0.1 eV of VASP's. Its effect on the slabs is untested.", "warnings": ["Nothing tests how far the two crystals would react in time, or whether this interface could be grown. Other faces, endings or oxygen contents can give very different values."], "caution": "Some of these results are doubtful; see the notes after them.", "substrate": {"formula": "HfS2", "space_group": "P-3m1", "lattice_lengths_A": [3.63, 3.63, 5.885], "face": "(0001)", "cells_in_the_ending": 1, "outer_planes_before_relaxing": "S, Hf at 1.4 Å, S at 2.9 Å", "on_the_relaxed_bare_face": "each element's outermost atom lies at a depth of 0.0 Å for S and 1.4 Å for Hf", "hse06_gap_eV": 1.85, "r2scan_rvv10_gap_without_spin_orbit_coupling_eV": 1.33, "spin_orbit_coupling_included": true, "bare_ionisation_energy_eV": 6.81, "bare_electron_affinity_eV": 4.96}, "film": {"formula": "ZnAl2S4", "space_group": "Fd-3m", "lattice_lengths_A": [9.982, 9.982, 9.982], "face": "(111)", "cells_in_the_ending": 2, "outer_planes_before_relaxing": "Al, Zn₂ at 0.7 Å, S₈ at 1.5 Å, Al₆ at 2.9 Å", "on_the_relaxed_bare_face": "each element's outermost atom lies at a depth of 0.0 Å for Al, 0.5 Å for Zn and 0.6 Å for S", "note": "The lattice lengths are the unstrained crystal's, and the bare levels the strained film's.", "hse06_gap_eV": 3.41, "r2scan_rvv10_gap_without_spin_orbit_coupling_eV": 2.87, "spin_orbit_coupling_included": true, "bare_ionisation_energy_eV": 6.32, "bare_electron_affinity_eV": 2.91}, "fit": "2 cells of ZnAl₂S₄(111) on 8 of HfS₂(0001), with [1-10] along [11-20], in 91.3 Å² and 208 atoms; the film is strained by +2.9% and +2.9% in the plane and −1.3% along its normal", "values": {"valence_offset_eV": 0.94, "conduction_offset_eV": 2.5, "work_of_separation_J_per_m2": 0.53, "shortest_distance_across_A": 2.58, "interface_dipole_eV": 0.45, "alignment": "staggered (type II), with the lower conduction edge in HfS₂ and the higher valence edge in ZnAl₂S₄"}, "standard_errors": {}, "definitions": {"valence_offset_eV": "The film's valence edge less the substrate's.", "conduction_offset_eV": "The film's conduction edge less the substrate's.", "work_of_separation_J_per_m2": "The energy to part the interface into two relaxed slabs, with the film still strained.", "shortest_distance_across_A": "The shortest distance between an atom of the substrate and one of the film.", "interface_dipole_eV": "How far joining raises the film's levels against the substrate's, from where a common vacuum level puts them."}, "search": ["the learned potential PET-MAD, with D3's dispersion, relaxed 32 placings, and has a work of separation of 0.71 J/m² for this one", "HfS₂ ends, before relaxing and in one cell of its face, in S, Hf at 1.4 Å, S at 2.9 Å", "ZnAl₂S₄(111) is made neutral by a partly filled outer plane, and ends, before relaxing and in 2 cells of its face, in Al, Zn₂ at 0.7 Å, S₈ at 1.5 Å, Al₆ at 2.9 Å"], "other_endings": [], "bonding": "shortest distance across 2.58 Å (Zn–S, the film's atom first); contacts within 1.17 times their covalent radii and 0.7 Å of both atoms' shortest: Zn–S 1.1 per nm² at 2.58 Å", "structure": {"cell_A": [[7.26, 0.0, 0.0], [0.0, 12.574, 0.0], [0.0, 0.0, 57.6]], "symbols": "S Hf S S Hf S S Hf S S Hf S S Hf S S Hf S S Hf S S Hf S S Hf S S Hf S S Hf S S Hf S S Hf S S Hf S S Hf S S Hf S S Hf S S Hf S S Hf S S Hf S S Hf S S Hf S S Hf S S Hf S S Hf S S Hf S S Hf S S Hf S S Hf S S Hf S S Hf S S Hf S Al Zn Zn S S S S S S S S Al Al Al Al Al Al S S S S S S S S Zn Zn Al Al Zn Zn S S S S S S S S Al Al Al Al Al Al S S S S S S S S Zn Zn Al Al Zn Zn S S S S S S S S Al Al Al Al Al Al S S S S S S S S Zn Zn Al Al Zn Zn S S S S S S S S Al Al Al Al Al Al S S S S S S S S Zn Zn Al", "substrate_atoms": 96, "positions_from_the_learned_potential_A": [[1.81, 1.04, 6.82], [7.25, 12.56, 8.25], [7.26, 2.09, 9.69], [1.81, 1.05, 12.7], [0.0, 0.0, 14.14], [-0.0, 2.1, 15.57], [1.81, 1.05, 18.58], [0.0, 0.0, 20.02], [-0.0, 2.1, 21.46], [1.76, 1.09, 24.39], [0.0, 0.03, 25.85], [0.0, 2.09, 27.33], [5.44, 1.04, 6.82], [3.62, 12.56, 8.25], [3.63, 2.09, 9.69], [5.44, 1.05, 12.7], [3.63, 0.0, 14.14], [3.63, 2.1, 15.57], [5.44, 1.05, 18.58], [3.63, 0.0, 20.02], [3.63, 2.1, 21.46], [5.5, 1.09, 24.39], [3.63, 12.57, 25.62], [3.63, 1.99, 27.3], [3.63, 4.18, 6.82], [1.81, 3.13, 8.25], [1.81, 5.23, 9.69], [3.63, 4.19, 12.7], [1.81, 3.14, 14.14], [1.81, 5.24, 15.57], [3.63, 4.19, 18.58], [1.81, 3.14, 20.02], [1.81, 5.24, 21.46], [3.63, 4.18, 24.46], [1.81, 3.19, 25.89], [1.82, 5.22, 27.34], [1.81, 7.33, 6.82], [7.25, 6.27, 8.25], [7.26, 8.38, 9.69], [1.81, 7.33, 12.7], [7.26, 6.29, 14.14], [-0.0, 8.38, 15.57], [1.81, 7.33, 18.58], [7.26, 6.29, 20.02], [-0.0, 8.38, 21.46], [1.82, 7.33, 24.48], [0.0, 6.3, 25.94], [0.0, 8.42, 27.33], [7.26, 4.18, 6.82], [5.44, 3.13, 8.25], [5.44, 5.23, 9.69], [7.26, 4.19, 12.7], [5.44, 3.14, 14.14], [5.44, 5.24, 15.57], [7.26, 4.19, 18.58], [5.44, 3.14, 20.02], [5.44, 5.24, 21.46], [0.0, 4.2, 24.47], [5.45, 3.19, 25.89], [5.44, 5.22, 27.34], [5.44, 7.33, 6.82], [3.62, 6.27, 8.25], [3.63, 8.38, 9.69], [5.44, 7.33, 12.7], [3.63, 6.29, 14.14], [3.63, 8.38, 15.57], [5.44, 7.33, 18.58], [3.63, 6.29, 20.02], [3.63, 8.38, 21.46], [5.45, 7.33, 24.47], [3.63, 6.27, 25.92], [3.63, 8.4, 27.34], [3.63, 10.47, 6.82], [1.81, 9.42, 8.25], [1.81, 11.52, 9.69], [3.63, 10.48, 12.7], [1.81, 9.43, 14.14], [1.81, 11.53, 15.57], [3.63, 10.48, 18.58], [1.81, 9.43, 20.02], [1.81, 11.53, 21.46], [3.63, 10.42, 24.39], [1.81, 9.4, 25.88], [1.9, 11.59, 27.29], [7.26, 10.47, 6.82], [5.44, 9.42, 8.25], [5.44, 11.52, 9.69], [7.26, 10.48, 12.7], [5.44, 9.43, 14.14], [5.44, 11.53, 15.57], [7.26, 10.48, 18.58], [5.44, 9.43, 20.02], [5.44, 11.53, 21.46], [0.0, 10.5, 24.48], [5.45, 9.4, 25.88], [5.37, 11.59, 27.29], [7.26, 10.54, 50.78], [7.25, 2.47, 50.05], [3.63, 8.19, 50.26], [2.0, 3.24, 50.13], [0.0, 12.57, 50.06], [5.24, 3.25, 50.13], [5.49, 9.53, 50.06], [3.63, 6.06, 50.17], [1.77, 9.52, 50.06], [7.26, 6.34, 49.97], [3.63, 0.02, 49.93], [1.92, 11.68, 48.59], [7.26, 8.22, 48.58], [5.33, 11.68, 48.59], [5.44, 5.23, 48.82], [3.63, 2.16, 48.78], [1.81, 5.22, 48.82], [7.26, 10.51, 47.47], [3.63, 4.23, 47.43], [5.3, 1.04, 47.27], [7.26, 4.4, 47.32], [1.95, 1.05, 47.27], [1.71, 7.27, 47.29], [3.63, 10.64, 47.27], [5.54, 7.27, 47.29], [7.26, 2.21, 46.54], [3.63, 8.37, 46.54], [7.26, 6.32, 45.83], [3.63, 0.04, 45.83], [7.25, 10.51, 45.09], [3.62, 4.23, 45.09], [1.95, 11.64, 44.35], [0.0, 8.25, 44.35], [5.3, 11.65, 44.35], [5.58, 5.35, 44.35], [3.63, 1.97, 44.35], [1.67, 5.36, 44.35], [7.26, 2.13, 44.26], [3.63, 8.42, 44.26], [1.81, 7.37, 42.99], [7.26, 4.23, 42.99], [5.44, 7.37, 42.99], [5.44, 1.08, 42.99], [3.63, 10.51, 42.99], [1.81, 1.08, 42.99], [7.26, 6.32, 41.72], [3.63, 0.03, 41.72], [5.3, 9.39, 41.62], [7.25, 0.2, 41.62], [1.95, 9.38, 41.62], [1.67, 3.1, 41.62], [3.62, 6.49, 41.62], [5.58, 3.09, 41.62], [7.26, 10.52, 40.89], [3.63, 4.23, 40.89], [7.26, 2.13, 40.14], [3.63, 8.42, 40.14], [7.25, 6.32, 39.4], [3.62, 0.03, 39.4], [1.95, 7.45, 38.66], [0.0, 4.06, 38.67], [5.3, 7.46, 38.67], [5.58, 1.16, 38.66], [3.63, 10.35, 38.67], [1.67, 1.17, 38.67], [7.26, 10.52, 38.57], [3.63, 4.23, 38.57], [1.81, 3.18, 37.3], [7.26, 0.04, 37.3], [5.44, 3.18, 37.3], [5.44, 9.47, 37.3], [3.63, 6.32, 37.3], [1.81, 9.47, 37.3], [7.26, 2.13, 36.03], [3.63, 8.42, 36.03], [5.3, 5.2, 35.94], [7.25, 8.58, 35.94], [1.95, 5.19, 35.94], [1.67, 11.48, 35.94], [3.62, 2.3, 35.94], [5.58, 11.48, 35.94], [7.26, 6.32, 35.2], [3.63, 0.04, 35.2], [7.26, 10.51, 34.46], [3.63, 4.23, 34.46], [7.26, 2.17, 33.71], [3.63, 8.38, 33.7], [1.94, 3.27, 33.02], [7.26, 12.48, 33.03], [5.31, 3.27, 33.02], [5.58, 9.54, 33.02], [3.63, 6.15, 33.01], [1.67, 9.54, 33.03], [0.0, 6.32, 32.89], [3.63, 0.04, 32.88], [1.75, 11.51, 31.66], [7.26, 8.41, 31.53], [5.51, 11.51, 31.66], [5.43, 5.29, 31.52], [3.63, 2.24, 31.66], [1.83, 5.29, 31.52], [7.26, 10.54, 30.37], [3.63, 4.21, 30.35], [5.3, 0.99, 30.28], [0.0, 4.37, 30.27], [1.95, 0.99, 30.28], [1.67, 7.31, 30.25], [3.63, 10.68, 30.28], [5.59, 7.31, 30.25], [7.26, 2.2, 29.86], [3.63, 8.32, 30.07], [3.63, 0.03, 28.99]], "relaxed_positions_A": [[1.81, 1.04, 6.82], [7.25, 12.56, 8.25], [7.26, 2.09, 9.69], [1.81, 1.05, 12.7], [0.0, 0.0, 14.14], [0.0, 2.1, 15.57], [1.81, 1.05, 18.58], [0.0, 0.0, 20.02], [0.0, 2.1, 21.46], [1.77, 1.09, 24.4], [0.0, 0.02, 25.86], [0.0, 2.09, 27.34], [5.44, 1.04, 6.82], [3.62, 12.56, 8.25], [3.63, 2.09, 9.69], [5.44, 1.05, 12.7], [3.63, 0.0, 14.14], [3.63, 2.1, 15.57], [5.44, 1.05, 18.58], [3.63, 0.0, 20.02], [3.63, 2.1, 21.46], [5.49, 1.09, 24.4], [3.63, 12.57, 25.65], [3.63, 2.01, 27.31], [3.63, 4.18, 6.82], [1.81, 3.13, 8.25], [1.81, 5.23, 9.69], [3.63, 4.19, 12.7], [1.81, 3.14, 14.14], [1.81, 5.24, 15.57], [3.63, 4.19, 18.58], [1.81, 3.14, 20.02], [1.81, 5.24, 21.46], [3.63, 4.18, 24.47], [1.81, 3.19, 25.9], [1.82, 5.22, 27.37], [1.81, 7.33, 6.82], [7.25, 6.27, 8.25], [7.26, 8.38, 9.69], [1.81, 7.33, 12.7], [7.26, 6.29, 14.14], [0.0, 8.38, 15.57], [1.81, 7.33, 18.58], [7.26, 6.29, 20.02], [0.0, 8.38, 21.46], [1.82, 7.32, 24.49], [0.0, 6.3, 25.97], [0.0, 8.41, 27.36], [7.26, 4.18, 6.82], [5.44, 3.13, 8.25], [5.44, 5.23, 9.69], [7.26, 4.19, 12.7], [5.44, 3.14, 14.14], [5.44, 5.24, 15.57], [7.26, 4.19, 18.58], [5.44, 3.14, 20.02], [5.44, 5.24, 21.46], [0.0, 4.2, 24.48], [5.45, 3.19, 25.9], [5.44, 5.22, 27.37], [5.44, 7.33, 6.82], [3.62, 6.27, 8.25], [3.63, 8.38, 9.69], [5.44, 7.33, 12.7], [3.63, 6.29, 14.14], [3.63, 8.38, 15.57], [5.44, 7.33, 18.58], [3.63, 6.29, 20.02], [3.63, 8.38, 21.46], [5.45, 7.32, 24.49], [3.63, 6.27, 25.95], [3.63, 8.4, 27.35], [3.63, 10.47, 6.82], [1.81, 9.42, 8.25], [1.81, 11.52, 9.69], [3.63, 10.48, 12.7], [1.81, 9.43, 14.14], [1.81, 11.53, 15.57], [3.63, 10.48, 18.58], [1.81, 9.43, 20.02], [1.81, 11.53, 21.46], [3.63, 10.42, 24.4], [1.81, 9.39, 25.9], [1.88, 11.58, 27.29], [7.26, 10.47, 6.82], [5.44, 9.42, 8.25], [5.44, 11.52, 9.69], [7.26, 10.48, 12.7], [5.44, 9.43, 14.14], [5.44, 11.53, 15.57], [7.26, 10.48, 18.58], [5.44, 9.43, 20.02], [5.44, 11.53, 21.46], [0.0, 10.5, 24.48], [5.46, 9.39, 25.9], [5.38, 11.58, 27.29], [7.26, 10.54, 50.79], [7.26, 2.47, 50.06], [3.63, 8.19, 50.27], [2.01, 3.24, 50.14], [0.01, 12.56, 50.07], [5.25, 3.25, 50.14], [5.49, 9.52, 50.07], [3.63, 6.06, 50.18], [1.77, 9.52, 50.07], [7.26, 6.34, 49.99], [3.63, 0.02, 49.95], [1.93, 11.68, 48.6], [7.26, 8.22, 48.59], [5.33, 11.68, 48.6], [5.45, 5.22, 48.83], [3.63, 2.16, 48.79], [1.81, 5.22, 48.83], [7.26, 10.51, 47.49], [3.63, 4.23, 47.45], [5.3, 1.04, 47.28], [7.26, 4.4, 47.33], [1.95, 1.04, 47.28], [1.71, 7.27, 47.3], [3.63, 10.64, 47.28], [5.55, 7.27, 47.3], [7.26, 2.2, 46.56], [3.63, 8.37, 46.55], [7.26, 6.32, 45.84], [3.63, 0.04, 45.84], [7.25, 10.51, 45.1], [3.62, 4.22, 45.1], [1.95, 11.64, 44.36], [0.0, 8.25, 44.37], [5.3, 11.65, 44.37], [5.58, 5.35, 44.36], [3.63, 1.96, 44.37], [1.67, 5.36, 44.37], [7.26, 2.13, 44.27], [3.63, 8.42, 44.27], [1.81, 7.37, 43.0], [7.26, 4.23, 43.0], [5.44, 7.37, 43.0], [5.44, 1.08, 43.0], [3.63, 10.51, 43.0], [1.81, 1.08, 43.0], [7.26, 6.32, 41.73], [3.63, 0.03, 41.73], [5.31, 9.39, 41.64], [7.25, 0.2, 41.63], [1.95, 9.38, 41.64], [1.68, 3.1, 41.64], [3.62, 6.49, 41.63], [5.58, 3.09, 41.64], [7.26, 10.51, 40.9], [3.63, 4.23, 40.9], [7.26, 2.13, 40.16], [3.63, 8.42, 40.16], [7.25, 6.32, 39.41], [3.62, 0.03, 39.41], [1.95, 7.45, 38.68], [0.0, 4.06, 38.68], [5.3, 7.46, 38.68], [5.58, 1.16, 38.68], [3.63, 10.35, 38.68], [1.67, 1.17, 38.68], [7.26, 10.51, 38.58], [3.63, 4.23, 38.58], [1.81, 3.18, 37.32], [7.26, 0.03, 37.32], [5.44, 3.18, 37.32], [5.44, 9.46, 37.32], [3.63, 6.32, 37.32], [1.81, 9.46, 37.32], [7.26, 2.13, 36.05], [3.63, 8.42, 36.05], [5.31, 5.2, 35.95], [7.25, 8.58, 35.95], [1.95, 5.19, 35.95], [1.68, 11.48, 35.95], [3.62, 2.3, 35.95], [5.58, 11.48, 35.95], [7.26, 6.32, 35.22], [3.63, 0.04, 35.22], [7.26, 10.51, 34.47], [3.63, 4.23, 34.47], [7.26, 2.17, 33.74], [3.63, 8.38, 33.73], [1.94, 3.27, 33.01], [7.26, 12.48, 33.02], [5.32, 3.27, 33.01], [5.58, 9.53, 33.01], [3.63, 6.15, 32.99], [1.67, 9.53, 33.01], [-0.0, 6.32, 32.87], [3.63, 0.04, 32.87], [1.74, 11.5, 31.67], [7.26, 8.42, 31.53], [5.52, 11.5, 31.67], [5.43, 5.29, 31.53], [3.63, 2.24, 31.69], [1.83, 5.29, 31.53], [7.26, 10.54, 30.35], [3.63, 4.21, 30.34], [5.31, 1.0, 30.27], [-0.0, 4.38, 30.25], [1.94, 1.0, 30.27], [1.66, 7.31, 30.23], [3.63, 10.66, 30.27], [5.6, 7.3, 30.23], [7.26, 2.21, 29.91], [3.63, 8.3, 30.18], [3.63, 0.03, 29.07]], "largest_force_eV_per_A": 0.024}, "notes_on_the_results": {"warnings": ["ZnAl₂S₄'s bare levels, and so the dipole, are those of its partly filled plane, and may be far from a real surface's. So may the line-up, where the crystals hardly bond."]}, "run_times": ["structure search with the learned potential PET-MAD and D3 (208 atoms): 346 s on 16 vCPUs (Intel Xeon).", "r²SCAN+rVV10 potentials and edges of a bulk crystal in our DFT code, 2 runs (3 to 14 atoms): 5 to 11 s each on 16 vCPUs (AMD EPYC, Intel Xeon).", "HSE06 band edges of a bulk crystal in our DFT code, 2 runs (3 to 14 atoms): 8 to 12 s each on 16 vCPUs (AMD EPYC).", "r²SCAN+rVV10 relaxation of a slab in our DFT code, 3 runs (96 to 208 atoms): 28 to 565 s each on 16 vCPUs (AMD EPYC).", "r²SCAN+rVV10 single point of a slab in our DFT code, 3 runs (96 to 208 atoms): 32 to 454 s each on 16 vCPUs (AMD EPYC)."]}